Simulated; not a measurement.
{"series": "Pairs of N on a site of O with a defect on a site of O in polar Hf0.5Zr0.5O2 with its cations ordered, at the charge 0", "what_changes": "the partner", "about": "These values are gathered from the members' own records, and the series may have further members that aren't given here. A pair of members is compared in the methods that have both. The methods disagree on it if two put it in opposite orders, each by more than any stated margin, and it's otherwise too close to tell if one is within that margin. Signs are counted likewise. A percentage is null where the mean size is within the margin. Agreement between methods doesn't show that they're right.", "quantities": [{"quantity": "the relaxation volume, in Å³", "methods_and_checks": ["Plane-wave PAW DFT, from supercells' stresses, with each method on its own lattice. Against measurements, and as a share of their mean size, HSE06 missed the volumes of 12 dopants in Si, Ge, GaAs and diamond by 20% on average, the pressure shifts of 16 levels in Si, Ge, GaAs and InP by 19%, and the traceless dipoles of 6 defects in Si and diamond by 26%, with every clear sign right. Most of those levels' shifts are largely the band's own. No other host was checked, and so no oxide or nitride."], "members": [{"member": "C on a site of O", "HSE06": 3.5, "DD-r²SCAN": 3.3, "r²SCAN": 3.3}, {"member": "F on a site of O", "HSE06": 2.2, "DD-r²SCAN": 2.3, "r²SCAN": 2.2}, {"member": "a vacancy of O", "HSE06": 0.3, "DD-r²SCAN": 0.5, "r²SCAN": 0.4}], "agreement": {"margin": 0.7, "all methods": {"on_each_member's_sign": {"agree": 2, "disagree": 0, "too_close_to_tell": 1}, "on_each_pair's_order": {"agree": 3, "disagree": 0}}, "DD-r²SCAN against HSE06": {"on_each_member's_sign": {"agree": 2, "disagree": 0, "too_close_to_tell": 1}, "on_each_pair's_order": {"agree": 3, "disagree": 0}, "mean_difference": 0.0333, "mean_absolute_difference_as_percent_of_the_mean_size": 8.3, "mean_absolute_difference_in_changes_between_members_as_percent_of_their_mean_size": 12.5}, "r²SCAN against HSE06": {"on_each_member's_sign": {"agree": 2, "disagree": 0, "too_close_to_tell": 1}, "on_each_pair's_order": {"agree": 3, "disagree": 0}, "mean_difference": -0.0333, "mean_absolute_difference_as_percent_of_the_mean_size": 5.0, "mean_absolute_difference_in_changes_between_members_as_percent_of_their_mean_size": 9.4}}}]}